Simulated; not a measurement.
{"formula": "CsSi3As3", "space_group": "Pbam", "property": "effective masses", "method": {"name": "r²SCAN+rVV10 without spin–orbit coupling or phonons, as the bare bands' conductivity masses, averaged over each edge's carriers at 300 K", "program": "The DFT code and BoltzTraP2 26.3.1", "known_error": "In our tests against HSE06 with spin–orbit coupling, r²SCAN's mean masses were 8% off for the electrons of 12 semiconductors and 13% off for the holes of nine, which were mostly too light."}, "notes": ["A carrier's mass is the harmonic mean over directions.", "The distance to the next band is the least at one k-point, among the states within 0.1 eV of the edge.", "Coordinates of k are in the reciprocal axes of the conventional cell.", "The remaining notes are on the crystal's structure and ground state.", "The gap in r²SCAN+rVV10 is typically 20 to 30% too narrow, by our tests."], "caution": "Some of these results are doubtful; see the notes after them.", "structure": {"cell": {"a": 10.036, "b": 20.604, "c": 3.699}, "sites": [["Cs", "4g", 0.2202, 0.1935, 0], ["Si", "4g", 0.1123, 0.9861, 0], ["Si", "4g", 0.1733, 0.8767, 0], ["Si", "4h", 0.0921, 0.4656, 0.5], ["As", "4g", 0.0865, 0.3925, 0], ["As", "4h", 0.0975, 0.8186, 0.5], ["As", "4h", 0.2189, 0.0371, 0.5]], "relaxed_in": "r²SCAN+rVV10", "starting_structure": "a guess, made by putting other elements into another crystal's structure, and relaxing or resizing it with learned potentials"}, "values": {"electron_mass_mₑ": 0.39, "electron_masses_by_direction_mₑ": {"along c": 0.14, "along b": 2.5, "along a": 6.9}, "electron_density_of_states_mass_mₑ": 1.4, "effective_density_of_conduction_states_at_300_K_per_cm3": 4.2e+19, "conduction_bottom_at": "near k = (0.25, 0, 0)", "distance_to_the_next_conduction_band_eV": 0.0, "hole_mass_mₑ": 2.9, "hole_masses_by_direction_mₑ": {"along c": 2.2, "along b": 3.1, "along a": 3.7}, "hole_density_of_states_mass_mₑ": 5.2, "effective_density_of_valence_states_at_300_K_per_cm3": 2.9e+20, "valence_top_at": "near k = (0.25, 0, 0)", "distance_to_the_next_valence_band_eV": 0.0}, "ground_state": {"method": "r²SCAN+rVV10", "program": "dft", "energy_above_hull_meV_per_atom": 0, "magnetic_order": "none"}, "notes_on_the_results": {"notes": ["A check of the slopes at some points suggests that the interpolation makes the holes about 7% too light."]}, "run_times": {"this_property": ["r²SCAN+rVV10 single point with band energies, 6 runs (28 atoms, 12 k-points): from 19 s (bands at 27 k-points) to 2.7 min (bands at 320 k-points) on 16 vCPUs (Intel Xeon), summing to 8.1 min.", "r²SCAN+rVV10 single point with band energies (28 atoms, 12 k-points, bands at 2 k-points): 27 s on 4 vCPUs (Intel Xeon).", "BoltzTraP2, band interpolation and Boltzmann transport (28 atoms, 8 bands, 628 irreducible k-points): 7 s on 4 vCPUs (Intel Xeon).", "Together these used 2.2 vCPU-hours."]}}